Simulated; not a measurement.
{"series": "Substitutional Ge at the prismatic ⟨a⟩ edge dislocation in hcp elements", "what_changes": "the host", "about": "These values are gathered from the members' own records, and the series may have further members that aren't given here. A pair of members is compared in the methods that have both. The methods disagree on it if two put it in opposite orders, each by more than any stated margin, and it's otherwise too close to tell if one is within that margin. Signs are counted likewise. A percentage is null where the mean size is within the margin. Agreement between methods doesn't show that they're right.", "quantities": [{"quantity": "the binding energy at the best place found, in eV (positive for attraction)", "methods_and_checks": ["Plane-wave PAW DFT, on periodic arrays of dislocations 1 to 4 nm apart. PBEsol relaxed the structures, or RPBE those of Fe, Co and Ni, and the other methods are single points. This kind of calculation narrowly missed its check against measurements. r²SCAN gave 9 of 13 bindings within a factor of 1.5 (median error 18%), while H in Al, N in Fe, O in Ta and Ag in Al were 36 to 70% too weak. Differences between like cases had 13 of 16 signs right, but a median error of 53%, where 50% was allowed. That covers only the hosts Al, Fe, Ni, Cu, Ag, Ta and W."], "members": [{"member": "Ti", "PBEsol": 0.4}, {"member": "Co", "note": "Its record lists doubts."}, {"member": "Zr"}, {"member": "Ru"}]}]}